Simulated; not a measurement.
{"series": "Wet etching by HF with acetic acid, with 3 further water molecules: Si–OSi(OH)₃, with OH or F on the centre", "what_changes": "the number of F groups on the centre", "about": "These values are gathered from the members' own records, and the series may have further members that aren't given here. A pair of members is compared in the methods that have both. The methods disagree on it if two put it in opposite orders, each by more than any stated margin, and it's otherwise too close to tell if one is within that margin. Signs are counted likewise. A percentage is null where the mean size is within the margin. Agreement between methods doesn't show that they're right.", "quantities": [{"quantity": "the free-energy barrier at 25 °C, in kJ/mol, as the largest rise from the separate reactants, their complex or an intermediate", "methods_and_checks": ["Each cluster is a free molecule, whose name gives the bond that breaks after a dash, or as atoms 1 and 2 of its SMILES, and one step's rate isn't a film's etch rate. The functionals' values are def2-TZVPD single points by PySCF 2.15.1, in SMD water unless another continuum is named, on B3LYP-D4's structures, which a learned potential proposed, and with B3LYP-D4's vibrations. Any CCSD(T) is Psi4 1.11's DLPNO, with MP2's correction to the basis limit and ωB97M-V's solvation. The separate reactants are the cluster alone, and the etchant with its waters, each at 1 mol/L but for water, which is pure. Every method's barrier is along the path whose top is the lowest found by ωB97M-V, though it may start from a minimum beside that path, and every method's highest free energy is on that same path, which needn't be the lowest by the other methods. These calculations missed their check against measurements. ωB97M-V's barriers are 13 kJ/mol (17%) off on average for molecules in water, and order 49 of 53 clearly different pairs rightly, but its differences are about as far off as the measured ones are large. Against films' etch rates it's 27 kJ/mol (30%) off for Si, Ge and their compounds, and 44 (54%) too low for metals' oxides. It orders only 24 of 35 clear pairs of films rightly, and wrongly makes nitride faster than silica in dilute HF, and Ge slower than Si in H₂O₂.", "The etchant's parts start together, and the cost of bringing them together from a dilute bath is left out."], "members": [{"member": "Si(OH)₃–OSi(OH)₃", "note": "Associative. Its zero leaves out the coming together of C₂H₄O₂ and HF from a dilute bath, whose free energy is +5 kJ/mol by ωB97M-V at 1 mol/L, from three waters round each.", "ωB97M-V": 48.8, "PBE0-D3(BJ)": 48.6, "r²SCAN-D4": 39.0, "LC-ωPBE-D3(BJ)": 52.5, "ωB97M-V in C-PCM": 58.4}, {"member": "Si(OH)₂F–OSi(OH)₃", "note": "Associative. Its zero leaves out the coming together of C₂H₄O₂ and HF from a dilute bath, whose free energy is +5 kJ/mol by ωB97M-V at 1 mol/L, from three waters round each.", "ωB97M-V": 34.0, "PBE0-D3(BJ)": 38.5, "r²SCAN-D4": 33.7, "LC-ωPBE-D3(BJ)": 41.4, "ωB97M-V in C-PCM": 38.6}, {"member": "SiF₃–OSi(OH)₃", "note": "Associative. Its zero leaves out the coming together of C₂H₄O₂ and HF from a dilute bath, whose free energy is +5 kJ/mol by ωB97M-V at 1 mol/L, from three waters round each.", "ωB97M-V": 25.1, "PBE0-D3(BJ)": 27.6, "r²SCAN-D4": 19.4, "LC-ωPBE-D3(BJ)": 28.3, "ωB97M-V in C-PCM": 33.6}], "agreement": {"margin": 4.0, "all methods": {"on_each_member's_sign": {"agree": 3, "disagree": 0}, "on_each_pair's_order": {"agree": 3, "disagree": 0}}, "PBE0-D3(BJ) against ωB97M-V": {"on_each_member's_sign": {"agree": 3, "disagree": 0}, "on_each_pair's_order": {"agree": 3, "disagree": 0}, "mean_difference": 2.27, "mean_absolute_difference_as_percent_of_the_mean_size": 6.7, "mean_absolute_difference_in_changes_between_members_as_percent_of_their_mean_size": 19.8}, "r²SCAN-D4 against ωB97M-V": {"on_each_member's_sign": {"agree": 3, "disagree": 0}, "on_each_pair's_order": {"agree": 3, "disagree": 0}, "mean_difference": -5.27, "mean_absolute_difference_as_percent_of_the_mean_size": 14.6, "mean_absolute_difference_in_changes_between_members_as_percent_of_their_mean_size": 40.1}, "LC-ωPBE-D3(BJ) against ωB97M-V": {"on_each_member's_sign": {"agree": 3, "disagree": 0}, "on_each_pair's_order": {"agree": 3, "disagree": 0}, "mean_difference": 4.77, "mean_absolute_difference_as_percent_of_the_mean_size": 13.3, "mean_absolute_difference_in_changes_between_members_as_percent_of_their_mean_size": 17.7}, "ωB97M-V in C-PCM against ωB97M-V": {"on_each_member's_sign": {"agree": 3, "disagree": 0}, "on_each_pair's_order": {"agree": 3, "disagree": 0}, "mean_difference": 7.57, "mean_absolute_difference_as_percent_of_the_mean_size": 21.0, "mean_absolute_difference_in_changes_between_members_as_percent_of_their_mean_size": 21.1}}}, {"quantity": "the path's highest free energy above the separate reactants at 25 °C, in kJ/mol", "methods_and_checks": ["Each cluster is a free molecule, whose name gives the bond that breaks after a dash, or as atoms 1 and 2 of its SMILES, and one step's rate isn't a film's etch rate. The functionals' values are def2-TZVPD single points by PySCF 2.15.1, in SMD water unless another continuum is named, on B3LYP-D4's structures, which a learned potential proposed, and with B3LYP-D4's vibrations. Any CCSD(T) is Psi4 1.11's DLPNO, with MP2's correction to the basis limit and ωB97M-V's solvation. The separate reactants are the cluster alone, and the etchant with its waters, each at 1 mol/L but for water, which is pure. Every method's barrier is along the path whose top is the lowest found by ωB97M-V, though it may start from a minimum beside that path, and every method's highest free energy is on that same path, which needn't be the lowest by the other methods. These calculations missed their check against measurements. ωB97M-V's barriers are 13 kJ/mol (17%) off on average for molecules in water, and order 49 of 53 clearly different pairs rightly, but its differences are about as far off as the measured ones are large. Against films' etch rates it's 27 kJ/mol (30%) off for Si, Ge and their compounds, and 44 (54%) too low for metals' oxides. It orders only 24 of 35 clear pairs of films rightly, and wrongly makes nitride faster than silica in dilute HF, and Ge slower than Si in H₂O₂.", "The etchant's parts start together, and the cost of bringing them together from a dilute bath is left out."], "members": [{"member": "Si(OH)₃–OSi(OH)₃", "ωB97M-V": 48.8, "PBE0-D3(BJ)": 48.6, "r²SCAN-D4": 38.4, "LC-ωPBE-D3(BJ)": 52.5, "ωB97M-V in C-PCM": 58.4}, {"member": "Si(OH)₂F–OSi(OH)₃", "ωB97M-V": 34.0, "PBE0-D3(BJ)": 38.5, "r²SCAN-D4": 31.5, "LC-ωPBE-D3(BJ)": 41.4, "ωB97M-V in C-PCM": 38.6}, {"member": "SiF₃–OSi(OH)₃", "ωB97M-V": 25.1, "PBE0-D3(BJ)": 27.6, "r²SCAN-D4": 19.4, "LC-ωPBE-D3(BJ)": 28.3, "ωB97M-V in C-PCM": 33.6}], "agreement": {"margin": 4.0, "all methods": {"on_each_member's_sign": {"agree": 3, "disagree": 0}, "on_each_pair's_order": {"agree": 3, "disagree": 0}}, "PBE0-D3(BJ) against ωB97M-V": {"on_each_member's_sign": {"agree": 3, "disagree": 0}, "on_each_pair's_order": {"agree": 3, "disagree": 0}, "mean_difference": 2.27, "mean_absolute_difference_as_percent_of_the_mean_size": 6.7, "mean_absolute_difference_in_changes_between_members_as_percent_of_their_mean_size": 19.8}, "r²SCAN-D4 against ωB97M-V": {"on_each_member's_sign": {"agree": 3, "disagree": 0}, "on_each_pair's_order": {"agree": 3, "disagree": 0}, "mean_difference": -6.2, "mean_absolute_difference_as_percent_of_the_mean_size": 17.2, "mean_absolute_difference_in_changes_between_members_as_percent_of_their_mean_size": 33.3}, "LC-ωPBE-D3(BJ) against ωB97M-V": {"on_each_member's_sign": {"agree": 3, "disagree": 0}, "on_each_pair's_order": {"agree": 3, "disagree": 0}, "mean_difference": 4.77, "mean_absolute_difference_as_percent_of_the_mean_size": 13.3, "mean_absolute_difference_in_changes_between_members_as_percent_of_their_mean_size": 17.7}, "ωB97M-V in C-PCM against ωB97M-V": {"on_each_member's_sign": {"agree": 3, "disagree": 0}, "on_each_pair's_order": {"agree": 3, "disagree": 0}, "mean_difference": 7.57, "mean_absolute_difference_as_percent_of_the_mean_size": 21.0, "mean_absolute_difference_in_changes_between_members_as_percent_of_their_mean_size": 21.1}}}]}